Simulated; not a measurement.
{"material": "P2₁/c La₂Si₂O₇(011) on P-4m2 AlGaAs₂(112) [zincblende (110)]", "family": "junctions of semiconductors and insulators", "design": {"substrate": "AlGaAs2", "film": "La2Si2O7", "fit": 1}, "method": "One abrupt interface between two stoichiometric slabs in vacuum, at 0 K, with the film strained to the substrate. Indices are on the axes of each space group's standard setting. Each crystal was relaxed beforehand in r²SCAN+rVV10 in VASP. The learned potential PET-MAD ranked its faces and endings, and with D3 chose the arrangement, and but for magnetic metals and some other magnets set the film's thinning and inner displacements and each slab's far face, which DFT holds as they are. r²SCAN+rVV10 in our DFT code (PAW, 480 eV, dipole correction) relaxed up to 6 Å on each side of the interface, and the same atoms of each slab alone, for up to three pairs of endings. The values are those of the pair with the highest work of separation less the cost of its two cuts, which is the potential's less what the bare slabs gain in DFT. Band edges are those of the unstrained bulk crystals in HSE06, plus any spin–orbit shift from r²SCAN in VASP, lined up by the atoms' potentials in each slab's middle, and followed to the interface along any field there.", "check_against_measurements": {"summary": "The valence offsets were compared with published measurements on 103 pairs, whatever face was measured, and the conduction offsets on 40, many of them derived from measured gaps. They were 0.91 and 0.93 eV off (root mean square). Half of the valence offsets were within 0.38 eV, but 19 missed by over 1 eV, and the worst by 3.9 eV. Sorted afterwards, those with a face that is said to be made neutral by a partly filled plane, or with a warning of a field, did no better than predicting no change, and those with a gap of over 6 eV were about 1.2 eV off. The work and the dipole are unchecked. About a fifth of the library was added after this comparison: most of its magnets, ordered alloys and semimetals, every crystal of over 24 atoms, and those with Pr, Nd or a noble gas.", "properties": {"valence offset": {"bar": "missed, with a mean error in a change of 0.92 eV, against a bar of 0.35 and 1.76 for predicting no change", "least_change_taken_as_resolved": "0.95 eV"}, "conduction offset": {"bar": "missed, with a mean error in a change of 0.70 eV, against a bar of 0.35 and 1.42 for predicting no change", "least_change_taken_as_resolved": "0.95 eV"}}}, "warnings": ["AlGaAs₂ is a small ordered cell, which stands for a crystal whose mixed atoms are usually disordered. Its gap and band edges may differ from a random one's by a few tenths of an eV.", "Only those faces of La₂Si₂O₇ that have small cells were tried, so it may have one of lower energy.", "Nothing tests how far the two crystals would react in time, or whether this interface could be grown. Other faces, endings or oxygen contents can give very different values."], "caution": "Some of these results are doubtful; see the notes after them.", "substrate": {"formula": "AlGaAs2", "space_group": "P-4m2", "lattice_lengths_A": [3.996, 3.996, 5.672], "face": "(112)", "cells_in_the_ending": 1, "outer_planes_before_relaxing": "AlGaAs₂, AlGaAs₂ at 2.0 Å", "on_the_relaxed_bare_face": "each element's outermost atom lies at a depth of 0.0 Å for As, 0.7 Å for Al and 0.7 Å for Ga", "hse06_gap_eV": 1.75, "r2scan_rvv10_gap_without_spin_orbit_coupling_eV": 1.46, "spin_orbit_coupling_included": true, "bare_ionisation_energy_eV": 5.45, "bare_electron_affinity_eV": 3.7}, "film": {"formula": "La2Si2O7", "space_group": "P2_1/c", "lattice_lengths_A": [5.424, 8.746, 14.177], "face": "(011)", "cells_in_the_ending": 1, "outer_planes_before_relaxing": "La, La at 0.4 Å, O₂ at 0.9 Å, O₃ at 1.4 Å (the cut goes through a plane of La₂O, and leaves it partly filled, with La)", "on_the_relaxed_bare_face": "each element's outermost atom lies at a depth of 0.0 Å for La, 0.1 Å for O and 1.1 Å for Si", "note": "The lattice lengths are the unstrained crystal's, and the bare levels the strained film's.", "hse06_gap_eV": 6.95, "r2scan_rvv10_gap_without_spin_orbit_coupling_eV": 5.57, "spin_orbit_coupling_included": true, "bare_ionisation_energy_eV": 6.96, "bare_electron_affinity_eV": 0.01}, "fit": "1 cell of La₂Si₂O₇(011) on 2 of AlGaAs₂(112), with [100] along [1-10], in 90.5 Å² and 220 atoms; the film is strained by +4.2% and +1.4% in the plane and −2.1% along its normal", "values": {"valence_offset_eV": -2.67, "conduction_offset_eV": 2.53, "work_of_separation_J_per_m2": 0.82, "shortest_distance_across_A": 1.8, "interface_dipole_eV": -1.16, "alignment": "straddling (type I), with the lower conduction edge in AlGaAs₂ and the higher valence edge in AlGaAs₂"}, "standard_errors": {}, "definitions": {"valence_offset_eV": "The film's valence edge less the substrate's.", "conduction_offset_eV": "The film's conduction edge less the substrate's.", "work_of_separation_J_per_m2": "The energy to part the interface into two relaxed slabs, with the film still strained.", "shortest_distance_across_A": "The shortest distance between an atom of the substrate and one of the film.", "interface_dipole_eV": "How far joining raises the film's levels against the substrate's, from where a common vacuum level puts them."}, "search": ["the learned potential PET-MAD, with D3's dispersion, relaxed 32 placings, and has a work of separation of 0.84 J/m² for this one", "AlGaAs₂ ends, before relaxing and in one cell of its face, in AlGaAs₂, AlGaAs₂ at 2.0 Å", "La₂Si₂O₇ ends, before relaxing and in one cell of its face, in La, La at 0.4 Å, O₂ at 0.9 Å, O₃ at 1.4 Å (the cut goes through a plane of La₂O, and leaves it partly filled, with La)", "AlGaAs₂'s indices are on its ordered cell's axes, and its (112) is the (110) face of its parent zincblende"], "other_endings": [], "bonding": "shortest distance across 1.80 Å (O–Al, the film's atom first); contacts within 1.17 times their covalent radii and 0.7 Å of both atoms' shortest: O–Al 2.2 per nm² at 1.80–1.84 Å, La–As 4.4 per nm² at 3.02–3.29 Å", "structure": {"cell_A": [[5.651, 0.0, 0.0], [0.0, 16.013, 0.0], [0.0, 0.0, 56.0]], "symbols": "As Ga Al As As Ga Al As As Ga Al As As Ga Al As As Ga Al As As Ga Al As As Ga Al As As Ga Al As As Ga Al As As Ga Al As As Ga Al As As Ga Al As As Ga Al As As Ga Al As As Ga Al As As Ga Al As As Ga Al As As Ga Al As As Ga Al As As Ga Al As As Ga Al As As Ga Al As La La O O O O O La O Si O O Si O Si Si O O O La O O O O La O O O Si Si O Si O O Si O La O O O O O La La La La O O O O O La O Si O O Si O Si Si O O O La O O O O La O O O Si Si O Si O O Si O La O O O O O La La La La O O O O O La O Si O O Si O Si Si O O O La O O O O La O O O Si Si O Si O O Si O La O O O O O La La", "substrate_atoms": 88, "positions_from_the_learned_potential_A": [[4.04, 1.96, 6.61], [5.23, 3.95, 7.3], [5.23, 7.97, 7.29], [4.07, 5.96, 6.62], [1.42, 7.96, 8.86], [2.84, 1.95, 8.77], [2.84, 5.96, 8.75], [1.42, 3.96, 8.87], [4.21, 5.95, 10.82], [5.63, 7.95, 10.86], [5.64, 3.96, 10.87], [4.22, 1.96, 10.84], [1.41, 3.95, 12.84], [2.83, 5.95, 12.85], [2.83, 1.95, 12.85], [1.41, 7.96, 12.85], [4.24, 1.96, 14.85], [0.0, 3.96, 14.85], [0.0, 7.96, 14.85], [4.24, 5.96, 14.85], [1.41, 7.97, 16.85], [2.83, 1.96, 16.85], [2.83, 5.97, 16.85], [1.41, 3.97, 16.85], [4.24, 5.97, 18.85], [0.0, 7.98, 18.85], [0.0, 3.97, 18.85], [4.24, 1.97, 18.85], [1.41, 3.98, 20.85], [2.83, 5.98, 20.85], [2.83, 1.98, 20.85], [1.41, 7.99, 20.86], [4.24, 1.96, 22.85], [0.0, 3.96, 22.86], [5.64, 7.99, 22.81], [4.24, 5.98, 22.82], [1.47, 8.01, 24.78], [2.86, 1.99, 24.88], [2.81, 5.94, 24.78], [1.41, 3.95, 24.9], [4.22, 5.96, 26.74], [5.31, 15.97, 26.39], [5.58, 3.92, 26.86], [4.13, 1.94, 26.99], [4.04, 9.97, 6.61], [5.23, 11.96, 7.3], [5.23, 15.98, 7.29], [4.07, 13.96, 6.62], [1.42, 15.96, 8.86], [2.84, 9.96, 8.77], [2.84, 13.97, 8.75], [1.42, 11.97, 8.87], [4.21, 13.96, 10.82], [5.63, 15.96, 10.86], [5.64, 11.97, 10.87], [4.22, 9.97, 10.84], [1.41, 11.96, 12.84], [2.83, 13.96, 12.85], [2.83, 9.96, 12.85], [1.41, 15.96, 12.85], [4.24, 9.96, 14.85], [0.0, 11.97, 14.85], [0.0, 15.97, 14.85], [4.24, 13.97, 14.85], [1.41, 15.97, 16.85], [2.83, 9.97, 16.85], [2.83, 13.97, 16.85], [1.41, 11.98, 16.85], [4.24, 13.98, 18.85], [5.65, 15.98, 18.85], [0.0, 11.98, 18.85], [4.24, 9.98, 18.85], [1.41, 11.99, 20.85], [2.83, 13.99, 20.85], [2.83, 9.99, 20.85], [1.41, 15.99, 20.86], [4.24, 10.0, 22.84], [0.02, 11.99, 22.92], [5.64, 15.98, 22.83], [4.23, 13.98, 22.86], [1.46, 15.97, 24.81], [2.87, 10.04, 24.85], [2.84, 13.93, 24.87], [1.39, 11.97, 25.03], [4.12, 14.0, 26.9], [5.31, 8.04, 26.34], [5.49, 11.98, 27.03], [4.05, 9.94, 26.97], [5.51, 14.1, 49.39], [5.26, 7.91, 49.19], [1.44, 15.75, 49.26], [4.16, 15.99, 48.92], [2.98, 7.63, 49.05], [0.05, 5.87, 48.74], [3.78, 12.87, 48.81], [0.09, 1.91, 48.32], [1.18, 9.39, 48.13], [2.69, 15.94, 48.2], [1.16, 12.71, 48.07], [4.01, 9.66, 48.0], [2.66, 8.74, 47.92], [4.32, 3.8, 47.69], [2.69, 13.05, 47.6], [5.57, 4.83, 47.51], [2.28, 1.28, 47.43], [1.2, 3.82, 47.37], [2.7, 14.65, 47.19], [5.47, 11.0, 46.72], [2.67, 8.12, 46.38], [3.22, 12.19, 46.34], [4.98, 1.56, 46.3], [5.44, 5.77, 46.18], [2.82, 2.95, 45.82], [0.03, 15.31, 45.24], [1.36, 10.07, 45.07], [0.4, 12.64, 45.06], [2.59, 9.0, 45.02], [5.45, 0.88, 44.92], [3.99, 9.82, 44.73], [5.47, 5.35, 44.61], [4.22, 4.31, 44.29], [1.16, 1.54, 44.31], [0.07, 14.01, 44.29], [1.21, 4.59, 44.19], [2.69, 12.07, 44.08], [4.21, 1.17, 43.91], [2.18, 8.07, 43.76], [5.15, 6.63, 43.68], [4.34, 13.85, 43.42], [1.31, 14.1, 43.18], [5.61, 8.94, 43.0], [2.81, 6.01, 42.87], [5.53, 2.94, 42.52], [2.73, 0.01, 42.39], [1.38, 10.87, 42.21], [4.0, 11.12, 41.97], [3.2, 2.33, 41.71], [0.5, 0.88, 41.63], [4.13, 7.79, 41.48], [5.65, 12.9, 41.32], [1.48, 4.36, 41.21], [2.62, 10.96, 41.1], [1.52, 7.42, 41.08], [4.11, 4.65, 41.1], [2.87, 3.6, 40.78], [4.32, 15.15, 40.7], [2.9, 8.06, 40.45], [0.06, 15.97, 40.39], [2.24, 12.27, 40.25], [1.31, 14.92, 40.24], [2.67, 9.64, 40.16], [5.58, 6.14, 39.69], [2.85, 3.18, 39.21], [3.38, 7.29, 39.12], [4.98, 12.75, 39.15], [5.52, 0.85, 39.05], [2.78, 13.91, 38.58], [0.04, 10.41, 38.11], [1.41, 5.12, 38.03], [0.48, 7.77, 38.01], [2.66, 4.08, 37.88], [5.47, 11.99, 37.82], [4.04, 4.9, 37.57], [5.5, 0.43, 37.49], [4.25, 15.41, 37.16], [1.19, 12.63, 37.18], [0.1, 9.09, 37.16], [1.24, 15.69, 37.06], [2.72, 7.15, 36.95], [4.24, 12.26, 36.78], [2.21, 3.15, 36.64], [5.18, 1.71, 36.55], [4.37, 8.94, 36.29], [1.34, 9.19, 36.06], [5.64, 4.02, 35.88], [2.84, 1.1, 35.75], [5.56, 14.03, 35.39], [2.76, 11.11, 35.27], [1.41, 5.95, 35.08], [4.03, 6.2, 34.85], [3.23, 13.42, 34.58], [0.53, 11.98, 34.51], [4.16, 2.87, 34.36], [0.03, 7.98, 34.19], [1.51, 15.45, 34.08], [2.66, 6.03, 33.99], [1.56, 2.47, 33.92], [4.13, 15.77, 34.03], [2.9, 14.71, 33.68], [4.37, 10.29, 33.47], [2.92, 3.13, 33.32], [0.14, 11.09, 33.2], [2.3, 7.37, 33.16], [1.34, 9.98, 33.18], [2.7, 4.73, 33.02], [5.52, 1.11, 32.48], [2.98, 14.26, 32.15], [3.4, 2.4, 31.97], [5.11, 7.7, 32.06], [0.1, 11.95, 31.78], [2.9, 9.01, 31.53], [0.26, 5.46, 30.64], [1.43, 0.14, 31.0], [0.42, 2.79, 30.73], [2.69, 15.12, 30.8], [5.49, 7.09, 30.63], [3.93, 0.13, 30.5], [0.1, 11.2, 30.29], [4.31, 10.51, 30.23], [1.22, 7.69, 30.02], [5.46, 4.03, 29.93], [1.53, 10.47, 30.23], [2.6, 1.94, 29.88], [4.1, 7.28, 29.82], [2.42, 14.02, 29.68], [0.19, 12.08, 28.85], [3.88, 4.06, 29.65], [0.7, 4.08, 28.5], [2.85, 12.02, 29.01], [2.46, 5.91, 29.18]], "relaxed_positions_A": [[4.04, 1.96, 6.61], [5.23, 3.95, 7.3], [5.23, 7.97, 7.29], [4.07, 5.96, 6.62], [1.42, 7.96, 8.86], [2.84, 1.95, 8.77], [2.84, 5.96, 8.75], [1.42, 3.96, 8.87], [4.21, 5.95, 10.82], [5.63, 7.95, 10.86], [5.64, 3.96, 10.87], [4.22, 1.96, 10.84], [1.41, 3.95, 12.84], [2.83, 5.95, 12.85], [2.83, 1.95, 12.85], [1.41, 7.96, 12.85], [4.24, 1.96, 14.85], [0.0, 3.96, 14.85], [0.0, 7.96, 14.85], [4.24, 5.96, 14.85], [1.41, 7.97, 16.85], [2.83, 1.96, 16.85], [2.83, 5.97, 16.85], [1.41, 3.97, 16.85], [4.24, 5.97, 18.85], [0.0, 7.98, 18.85], [0.0, 3.97, 18.85], [4.24, 1.97, 18.85], [1.41, 3.98, 20.85], [2.83, 5.98, 20.85], [2.83, 1.98, 20.85], [1.41, 7.99, 20.86], [4.24, 1.97, 22.85], [0.01, 3.96, 22.87], [5.64, 7.99, 22.83], [4.25, 5.97, 22.81], [1.48, 8.01, 24.8], [2.87, 1.99, 24.88], [2.82, 5.94, 24.78], [1.42, 3.95, 24.91], [4.24, 5.96, 26.72], [5.32, 15.98, 26.42], [5.58, 3.92, 26.87], [4.12, 1.96, 26.99], [4.04, 9.97, 6.61], [5.23, 11.96, 7.3], [5.23, 15.98, 7.29], [4.07, 13.96, 6.62], [1.42, 15.96, 8.86], [2.84, 9.96, 8.77], [2.84, 13.97, 8.75], [1.42, 11.97, 8.87], [4.21, 13.96, 10.82], [5.63, 15.96, 10.86], [5.64, 11.97, 10.87], [4.22, 9.97, 10.84], [1.41, 11.96, 12.84], [2.83, 13.96, 12.85], [2.83, 9.96, 12.85], [1.41, 15.96, 12.85], [4.24, 9.96, 14.85], [0.0, 11.97, 14.85], [0.0, 15.97, 14.85], [4.24, 13.97, 14.85], [1.41, 15.97, 16.85], [2.83, 9.97, 16.85], [2.83, 13.97, 16.85], [1.41, 11.98, 16.85], [4.24, 13.98, 18.85], [5.65, 15.98, 18.85], [0.0, 11.98, 18.85], [4.24, 9.98, 18.85], [1.41, 11.99, 20.85], [2.83, 13.99, 20.85], [2.83, 9.99, 20.85], [1.41, 15.99, 20.86], [4.25, 10.0, 22.84], [0.02, 11.99, 22.92], [5.65, 15.97, 22.84], [4.22, 13.97, 22.85], [1.46, 15.98, 24.82], [2.88, 10.05, 24.86], [2.84, 13.93, 24.88], [1.38, 11.97, 25.04], [4.13, 14.01, 26.91], [5.32, 8.06, 26.39], [5.48, 12.0, 27.05], [4.05, 9.96, 26.98], [5.49, 14.09, 49.4], [5.23, 7.9, 49.2], [1.42, 15.74, 49.27], [4.14, 15.98, 48.93], [2.95, 7.62, 49.06], [0.03, 5.86, 48.75], [3.75, 12.86, 48.81], [0.06, 1.9, 48.33], [1.16, 9.39, 48.14], [2.66, 15.93, 48.21], [1.13, 12.7, 48.08], [3.98, 9.66, 48.01], [2.63, 8.73, 47.93], [4.3, 3.8, 47.7], [2.67, 13.04, 47.6], [5.54, 4.83, 47.52], [2.25, 1.27, 47.44], [1.17, 3.82, 47.38], [2.67, 14.64, 47.2], [5.45, 10.99, 46.73], [2.65, 8.11, 46.39], [3.2, 12.18, 46.35], [4.96, 1.56, 46.3], [5.41, 5.76, 46.18], [2.79, 2.94, 45.82], [0.0, 15.3, 45.25], [1.34, 10.07, 45.08], [0.37, 12.64, 45.07], [2.57, 8.99, 45.02], [5.43, 0.87, 44.93], [3.96, 9.81, 44.74], [5.45, 5.34, 44.62], [4.2, 4.3, 44.3], [1.14, 1.53, 44.32], [0.04, 14.0, 44.3], [1.19, 4.59, 44.19], [2.67, 12.07, 44.09], [4.18, 1.16, 43.92], [2.16, 8.06, 43.77], [5.12, 6.62, 43.68], [4.31, 13.85, 43.42], [1.28, 14.1, 43.19], [5.58, 8.93, 43.01], [2.79, 6.01, 42.88], [5.5, 2.93, 42.53], [2.71, 0.01, 42.4], [1.36, 10.86, 42.22], [3.98, 11.11, 41.98], [3.17, 2.32, 41.72], [0.48, 0.88, 41.64], [4.11, 7.78, 41.49], [5.62, 12.89, 41.32], [1.46, 4.35, 41.21], [2.6, 10.95, 41.11], [1.5, 7.41, 41.09], [4.09, 4.64, 41.11], [2.84, 3.6, 40.79], [4.3, 15.15, 40.7], [2.87, 8.05, 40.46], [0.04, 15.96, 40.4], [2.21, 12.27, 40.26], [1.28, 14.91, 40.25], [2.65, 9.64, 40.16], [5.56, 6.13, 39.7], [2.83, 3.18, 39.22], [3.36, 7.29, 39.12], [4.95, 12.75, 39.16], [5.5, 0.85, 39.06], [2.76, 13.91, 38.58], [0.02, 10.4, 38.12], [1.38, 5.12, 38.04], [0.45, 7.77, 38.02], [2.63, 4.08, 37.88], [5.45, 11.99, 37.83], [4.02, 4.89, 37.58], [5.48, 0.43, 37.49], [4.23, 15.4, 37.17], [1.17, 12.62, 37.19], [0.07, 9.09, 37.17], [1.22, 15.68, 37.07], [2.7, 7.15, 36.96], [4.21, 12.25, 36.79], [2.19, 3.15, 36.64], [5.16, 1.7, 36.56], [4.34, 8.93, 36.3], [1.31, 9.18, 36.06], [5.61, 4.02, 35.88], [2.82, 1.09, 35.75], [5.53, 14.03, 35.4], [2.74, 11.1, 35.28], [1.39, 5.94, 35.09], [4.01, 6.19, 34.85], [3.2, 13.42, 34.59], [0.51, 11.97, 34.51], [4.14, 2.86, 34.36], [0.0, 7.98, 34.2], [1.49, 15.45, 34.09], [2.63, 6.03, 34.0], [1.53, 2.47, 33.93], [4.11, 15.75, 34.01], [2.87, 14.7, 33.68], [4.35, 10.28, 33.46], [2.9, 3.14, 33.33], [0.12, 11.08, 33.2], [2.27, 7.37, 33.17], [1.32, 9.98, 33.17], [2.67, 4.73, 33.03], [5.5, 1.13, 32.51], [2.92, 14.23, 32.14], [3.38, 2.42, 31.97], [5.09, 7.69, 32.05], [0.09, 11.95, 31.78], [2.88, 9.0, 31.55], [0.25, 5.46, 30.64], [1.4, 0.15, 31.01], [0.4, 2.79, 30.73], [2.66, 15.13, 30.81], [5.48, 7.08, 30.63], [3.9, 0.14, 30.54], [0.1, 11.21, 30.3], [4.31, 10.5, 30.23], [1.2, 7.69, 30.02], [5.45, 4.04, 29.93], [1.53, 10.48, 30.22], [2.58, 1.96, 29.9], [4.1, 7.27, 29.8], [2.38, 14.07, 29.65], [0.17, 12.1, 28.86], [3.87, 4.08, 29.62], [0.7, 4.06, 28.49], [2.85, 12.06, 29.08], [2.44, 5.93, 29.14]], "largest_force_eV_per_A": 0.065}, "notes_on_the_results": {"warnings": ["Alone, the slab of La₂Si₂O₇ has states deep in its gap, as a face that isn't fully reconstructed does. Its bare levels, the dipole and the work may therefore be far from a real surface's, and so may the line-up where the crystals hardly bond.", "Alone, the slab of La₂Si₂O₇ has rearranged, moving an atom of La by 2.4 Å. Its bare levels are that slab's, and the work is measured against it."]}, "run_times": ["structure search with the learned potential PET-MAD and D3 (220 atoms): 642 s on 16 vCPUs (AMD EPYC).", "r²SCAN+rVV10 potentials and edges of a bulk crystal in our DFT code, 2 runs (4 to 44 atoms): 7 to 11 s each on 16 vCPUs (AMD EPYC, Intel Xeon).", "HSE06 band edges of a bulk crystal in our DFT code (4 atoms): 9 s on 16 vCPUs (AMD EPYC).", "HSE06 band edges of a bulk crystal in our DFT code (44 atoms): 19 s on 60 vCPUs (AMD EPYC).", "r²SCAN+rVV10 relaxation of a slab in our DFT code, 3 runs (88 to 220 atoms): 99 to 1,731 s each on 16 vCPUs (AMD EPYC, Intel Xeon).", "r²SCAN+rVV10 single point of a slab in our DFT code, 3 runs (88 to 220 atoms): 67 to 317 s each on 16 vCPUs (AMD EPYC)."]}